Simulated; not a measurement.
{"formula": "Fe2Co4AlSi", "space_group": "R-3m", "property": "magnetocrystalline anisotropy and orbital moments", "method": {"name": "r²SCAN with spin–orbit coupling, in the projected form, by second variation, summed by tetrahedra", "program": "dft", "known_error": "On 20 ferromagnetic metals in our tests, given their measured structures and orders, it had the measured easy direction for 16 and the anisotropy constant within a factor of two for 10, but another order can reverse its sign. r²SCAN has no unique form for spins that can tilt. On 60 random magnets with small cells, in the DFT code but with smearing, older PAW data and coarser k-meshes, the spin–orbit part in its multicollinear form, which we trust less, differed from the projected form's by a median of 21%, and had the other sign for 6. In the projected form, second variation came within 10% of self-consistent runs for 56 of the 58 of those that had both."}, "notes": ["Spin–orbit coupling is added to the collinear state by second variation. In r²SCAN the spin moments within atomic spheres are Fe 3.01, Co1 1.39, Co2 1.46, Al −0.07 μB. The magnetic atoms are taken to be those of Fe, Co1 and Co2.", "The anisotropy is for 0 K, and includes the dipolar energy. We haven't tested the orbital moments against measurements.", "An element's sites are numbered as they come in the structure.", "The remaining notes are on the crystal's structure and ground state.", "r²SCAN can give a metal moments that are too large, or that the real one lacks, and can choose the wrong order."], "caution": "Some of these results are doubtful; see the notes after them.", "values": {"anisotropy_constant_MJ_per_m3": 0.018, "anisotropy_energy_meV_per_magnetic_atom": 0.0017, "easy_axis": "c", "direction_is_clear_of_the_k_point_error": false, "spin_magnetisation_T": 1.44, "orbital_moments_μB": {"spins along c": {"Fe": 0.043, "Co1": 0.035, "Co2": 0.041, "Al": -0.002, "Si": -0.003}, "spins along a": {"Fe": 0.043, "Co1": 0.037, "Co2": 0.039, "Al": -0.002, "Si": -0.003}}}, "measured": ["Measured on Co2FeAl0.5Si0.5 (alloy, Heusler, Fm-3m): saturation moment per atom 1.38 μB (epitaxial film, SQUID magnetometry).", "Measured on Co2FeAl0.5Si0.5 (alloy, Heusler, Fm-3m): saturation moment per atom 1.38 μB (epitaxial film, low temperature, SQUID magnetometry)."], "structure": {"cell": {"a": 3.979, "c": 19.494}, "sites": [["Fe", "6c", 0, 0, 0.2507], ["Co", "6c", 0, 0, 0.1273], ["Co", "6c", 0, 0, 0.3775], ["Al", "3a", 0, 0, 0], ["Si", "3b", 0, 0, 0.5]], "relaxed_in": "r²SCAN", "starting_structure": "a guess, made by putting other elements into another crystal's structure, and relaxing or resizing it with learned potentials"}, "ground_state": {"method": "r²SCAN", "program": "dft", "energy_above_hull_meV_per_atom": 0, "magnetic_order": "ferromagnetic"}, "notes_on_the_results": {"notes": ["The easy axis comes out as c. Spins at right angles to it, along a, cost 0.0017 meV per magnetic atom more, so K = 0.0182 MJ/m³, to within about 0.0108 from the k-points and how they are summed. K is too near its error, so which direction is easier isn't settled.", "In meV per magnetic atom, the energy along a less that along c is made of +0.0028 from spin–orbit coupling in second variation with smearing, −0.0009 from removing the smearing and −0.0002 from the dipolar fields between the atoms (without a sample's shape). Half the change in each element's spin–orbit energy is Fe +0.0023, Co +0.0006, Al +0.0000, Si −0.0001. That splits what two elements cause together equally between them, and would add up to the first part if second order were exact.", "Orbital moments are means over a site's atoms, projected on orthogonalised (Löwdin) atomic orbitals, in second variation, and positive where parallel to the atom's spin.", "The anisotropy field 2|K|/M would be 0.0318 T and the hardness 0.11, but no field, magnetic hardness or energy product is given as a value, since K's sign isn't settled.", "The dipolar part is summed over the spin density of the run without spin–orbit coupling. It leaves out each atom's field on itself, taking an atom to be all the points that lie nearest to it.", "In its projected form, r²SCAN sees the spin density only along the direction that is being tested, so a tilt of the spins away from that direction has no exchange field.", "The finest k-mesh has 4,000 points. The directions' energies are summed on it by tetrahedra, which have no smearing but converge more slowly with the k-mesh. The density, the spin and orbital moments and the elements' shares have a Gaussian smearing of 0.1 eV. The PAW data and the cutoff, of 561 eV, are the defaults of the DFT code."]}, "run_times": {"this_property": ["r²SCAN single point (8 atoms, 500 k-points, spin-polarised): 20 s on 4 vCPUs (Intel Xeon).", "NumPy and SciPy, dipolar sum over the spin density: 5 s on 4 vCPUs (Intel Xeon).", "r²SCAN single point with force-theorem magnetic anisotropy, continued from the converged state (8 atoms, 500 k-points, 4,000-point k-mesh for the non-self-consistent bands, spin-polarised): 3.3 min on 4 vCPUs (Intel Xeon).", "Together these used 15 vCPU-minutes."]}}